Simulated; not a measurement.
{"property": "nucleation of a metal on a surface: a small cluster, flat against heaped", "metal": "Ni", "atoms": 4, "substrate": "bare wurtzite ZnO(10-10)", "series": ["Ni clusters on bare wurtzite ZnO(10-10), by the number of atoms", "Clusters of 4 atoms on bare wurtzite ZnO(10-10), by the metal", "Clusters of 4 Ni atoms, by the substrate"], "slab": "The slab was cut from the bulk crystal, with 4 bilayers, of which the lowest 2 are held. Its back is bare and relaxed. Its cell has 128 atoms.", "method": "Plane-wave PAW DFT, with a dipole correction, a 2×2 k-mesh shifted off Γ and 0.03 eV of Gaussian smearing, from which the energies are extrapolated to none. r²SCAN+rVV10 (cutoff 570 eV) chose the structures. PBEsol (510 eV) and rev-vdW-DF2 (510 eV) relaxed those again wherever they give a value, with no wider search. All are on r²SCAN+rVV10's lattice. HSE06+D3(BJ) (510 eV) gives single points on r²SCAN+rVV10's structures. In the DFT code each final energy had a search for lower electronic states with collinear spins, which doesn't try every magnetic order. There is no spin–orbit, zero-point or thermal term, and no vibrations were calculated. The free atom is in each method's lowest state, which needn't be the real atom's.", "search": "The learned potentials PET-MAD-S v1.6.0 and PET-OMat-S v1.0.0 (with D3) and a third one relaxed 450 random, grown and altered starts, and any that split or came within 4.3 Å of its periodic image was dropped. r²SCAN+rVV10 at 450 eV on a 1×1 k-mesh shifted off Γ began to relax 17 of their low structures, and went on with 8, of which 3 had the full settings. A potential also chose some of the relaxations' steps, but every structure here ends on DFT's own forces (at most 0.06 eV/Å, or 0.08 in the other relaxed methods).", "definitions": "A cluster is heaped if an atom sits on top of others, or stands over 1.2 Å above one and clearly further from the slab, so an upright one counts. Any other is called flat, and can be tilted, puckered or even three-dimensional. Either may be a saddle. One under which a bond of the slab has parted counts apart, as reacted. Reactions, alloying and defects weren't searched for. But for their difference, the energies are of the lower of flat and heaped, and a positive binding is a gain.", "known_errors": "This method missed our own marks against measurements. In r²SCAN+rVV10, dimers' binding on metals had a median error of 47% (0.09 eV; always guessing the measured median gives 34%), too strong in 6 of 14, with the right sign in 10 of 11 changes over 0.1 eV. Lone atoms' binding, nearly all on metals, had a median error of 26% (0.53 eV; always guessing the measured median gives 15%), too strong in 21 of 26, with the right sign in 48 of 62 changes over 0.1 eV. Whether the flat cluster of six is the lower gave the observed wetting in 50 of 59 pairs, and wrongly said 'wets' in 9 and 'does not wet' in 0, while guessing that metals alone are wetted gets 50. No nitride, silica or passivated face was among these. A search of twice the effort from another seed, on 25 random pairs of this sort, ended over 0.1 eV lower for 8 of 129 structures and as much higher for 1 (by at most 1.2 eV, or 11% of that one's binding against free atoms). It found 6 forms that the first hadn't, and missed 3. With a denser mesh (and a metal one layer thicker) or a wider sheet, the binding per atom of 12 clusters of four against free atoms moved by at most 0.09 eV (2%). Heaped less flat moved by at most 0.11 eV (10% of its mean size), but for one case whose new search missed the lowest heap, by 2.0 eV.", "doubts": ["Some of these results are doubtful; see the notes after them."], "note": "Its flat form's atoms differ in height by 0.9 Å, so that form isn't a level layer.", "energies_eV": {"heaped less flat, for the whole cluster (positive if flat is lower)": {"r²SCAN+rVV10": 0.14, "PBEsol": 0.06, "HSE06+D3(BJ)": 0.59}, "binding per atom, against lone adatoms": {"r²SCAN+rVV10": 0.71, "PBEsol": 0.87, "rev-vdW-DF2": 0.79, "HSE06+D3(BJ)": 0.54}, "binding of the last atom, against a lone adatom": {"r²SCAN+rVV10": 0.85, "PBEsol": 1.0, "rev-vdW-DF2": 0.84}, "energy per atom over the bulk metal": {"r²SCAN+rVV10": 1.58, "PBEsol": 1.74, "rev-vdW-DF2": 1.55}, "binding per atom, against free atoms": {"r²SCAN+rVV10": 3.27, "PBEsol": 3.72, "rev-vdW-DF2": 3.33, "HSE06+D3(BJ)": 2.61}, "binding against two clusters, of 2 and 2 atoms": {"r²SCAN+rVV10": 0.74, "PBEsol": 1.48, "rev-vdW-DF2": 1.01, "HSE06+D3(BJ)": 0.03}}, "agreement_on_the_sign": {"heaped less flat, for the whole cluster (positive if flat is lower)": "all 3 methods agree", "binding per atom, against lone adatoms": "all 4 methods agree"}, "changes_of_form": ["In rev-vdW-DF2 the flat cluster became heaped."], "structures_in_r²SCAN+rVV10": {"surface_cell_ang": [[12.9, 0.0], [0.0, 10.39]], "flat": {"shape": "three-dimensional", "raised_atoms": 0, "distances_between_neighbours_ang": [2.26, 2.32, 2.34, 2.34], "each_atom's_nearest_in_the_slab_ang": ["O 1.87", "Zn 2.60, Zn 2.60", "O 1.96, O 1.96", "O 1.87"], "heights_over_the_clean_slab's_highest_atom_but_H_ang": [1.39, 2.28, 1.35, 1.39], "largest_move_of_a_slab_atom_but_H_ang": 0.57, "bader_charge_e": 0.78, "atoms'_Hirshfeld_moments_muB": [-0.8, 1.3, 1.6, -0.8], "moment_of_the_cell_muB": 2.0, "highest_filled_and_lowest_empty_level_on_the_mesh_from_the_vacuum_eV": [-4.14, -4.0], "binding_within_the_cluster_lifted_off_and_frozen_eV": 6.56, "binding_of_that_frozen_cluster_to_the_slab_eV": 6.5, "distance_to_its_periodic_image_ang": 6.5, "atoms_from_its_middle_ang": ["Ni -1.13 -1.46 -0.21", "Ni 0.00 0.39 0.67", "Ni 0.00 2.52 -0.25", "Ni 1.13 -1.46 -0.21"], "nearest_slab_atoms_ang": ["O -1.63 -2.63 -1.58", "O 1.63 -2.63 -1.58", "O -1.47 2.59 -1.55", "O 1.47 2.59 -1.55", "Zn 1.51 0.58 -1.44", "Zn -1.51 0.58 -1.44", "Zn 0.00 3.18 -2.74", "Zn 0.00 -1.85 -2.54", "Zn -3.27 -1.91 -2.44", "Zn 3.27 -1.91 -2.44", "O 0.00 0.08 -2.70"]}, "heaped": {"shape": "three-dimensional", "raised_atoms": 1, "distances_between_neighbours_ang": [2.22, 2.25, 2.26, 2.26, 2.33, 2.33], "each_atom's_nearest_in_the_slab_ang": ["O 1.88", "O 1.88", "O 3.96", "Zn 2.51, Zn 2.51"], "heights_over_the_clean_slab's_highest_atom_but_H_ang": [1.43, 1.43, 3.39, 2.05], "largest_move_of_a_slab_atom_but_H_ang": 0.45, "bader_charge_e": 0.51, "atoms'_Hirshfeld_moments_muB": [0.8, 0.8, 1.2, 0.9], "moment_of_the_cell_muB": 4.0, "highest_filled_and_lowest_empty_level_on_the_mesh_from_the_vacuum_eV": [-4.28, -3.85], "binding_within_the_cluster_lifted_off_and_frozen_eV": 7.55, "binding_of_that_frozen_cluster_to_the_slab_eV": 5.38, "distance_to_its_periodic_image_ang": 8.5, "atoms_from_its_middle_ang": ["Ni 1.13 -0.53 -0.65", "Ni -1.13 -0.53 -0.65", "Ni 0.00 -0.36 1.31", "Ni 0.00 1.42 -0.02"], "nearest_slab_atoms_ang": ["O -1.64 -1.64 -2.06", "O 1.64 -1.65 -2.06", "Zn 1.51 1.61 -2.01", "Zn -1.51 1.61 -2.01", "Zn 0.00 -0.94 -3.05", "O 0.00 0.97 -3.19", "Zn 3.29 -0.97 -2.94", "Zn -3.29 -0.97 -2.94", "O -1.60 3.51 -2.07", "O 1.60 3.51 -2.07"]}}, "states_in_HSE06+D3(BJ)": {"flat": {"moment_of_the_cell_muB": 0.0, "highest_filled_and_lowest_empty_level_on_the_mesh_from_the_vacuum_eV": [-4.41, -3.89]}, "heaped": {"moment_of_the_cell_muB": 4.0, "highest_filled_and_lowest_empty_level_on_the_mesh_from_the_vacuum_eV": [-4.2, -3.28]}, "clean slab": {"band_edges_from_the_vacuum_on_a_2x2_mesh_through_Gamma_eV": [-6.7, -4.17]}, "D3's_part_of_heaped_less_flat_which_can_jump_with_coordination_eV": 0.12}, "lone_adatom": {"binding_against_the_free_atom_eV": {"r²SCAN+rVV10": 2.56, "PBEsol": 2.85, "rev-vdW-DF2": 2.53, "HSE06+D3(BJ)": 2.06}, "in_r²SCAN+rVV10": {"each_atom's_nearest_in_the_slab_ang": ["O 1.96, O 1.96"], "heights_over_the_clean_slab's_highest_atom_but_H_ang": [1.25], "largest_move_of_a_slab_atom_but_H_ang": 0.29, "bader_charge_e": 0.45, "atoms'_Hirshfeld_moments_muB": [1.4], "moment_of_the_cell_muB": 2.0, "highest_filled_and_lowest_empty_level_on_the_mesh_from_the_vacuum_eV": [-4.47, -4.05]}}, "free_atom's_unpaired_electrons": {"r²SCAN+rVV10": 2.0, "PBEsol": 2.0, "rev-vdW-DF2": 2.0, "HSE06+D3(BJ)": 2.0}, "bulk_metal_cohesive_energy_eV": {"r²SCAN+rVV10": 4.85, "PBEsol": 5.46, "rev-vdW-DF2": 4.88}, "clean_slab_in_r²SCAN+rVV10": {"band_edges_from_the_vacuum_on_a_2x2_mesh_through_Gamma_eV": [-5.91, -4.65]}, "other_runs": "Those of the lone adatom, the clean slab and the other references are in this pair's record of two atoms, and each smaller cluster's in its own.", "notes_on_the_results": {"doubts": ["The lone adatom is only metastable. A separate search found one that stretches or opens a bond of the surface, and is more strongly bound by 0.30 eV in r²SCAN+rVV10 (11% of its binding).", "With 3 Ni a reacted structure lies lower in r²SCAN+rVV10, so the intact ones that the energies use are only metastable.", "The program questioned the state or energy of the lone adatom in HSE06+D3(BJ) (dispersion_reference_change), the flat cluster in r²SCAN+rVV10 (unconfirmed_state), the flat cluster in HSE06+D3(BJ) (dispersion_reference_change) and the free atom in rev-vdW-DF2 (unconfirmed_state)."]}, "run_times": ["relaxations with a learned potential, and not DFT, 5 runs (132 atoms): 1 to 13 s each on one shared H100.", "search for a cluster's structures on the learned potential PET-MAD-S v1.6.0 (132 atoms): 647 s on 8 vCPUs (AMD EPYC).", "search for a cluster's structures on the learned potential PET-OMat-S v1.0.0 (132 atoms): 532 s on 8 vCPUs (AMD EPYC).", "r²SCAN+rVV10 points of a first look at a cluster, in the DFT code, 9 runs (132 atoms): 216 to 1,493 s each on 8 vCPUs (AMD EPYC, AMD EPYC 9755, Intel Xeon).", "r²SCAN+rVV10 points of a first look at a cluster (first steps chosen on PET-MAD-S v1.6.0, corrected to them), in the DFT code, 4 runs (132 atoms): 282 to 1,006 s each on 8 vCPUs (AMD EPYC, AMD EPYC 9755, Intel Xeon).", "r²SCAN+rVV10 points of a first look at a cluster (first steps chosen on PET-OMat-S v1.0.0, corrected to them), in the DFT code, 4 runs (132 atoms): 265 to 691 s each on 8 vCPUs (AMD EPYC, AMD EPYC 9755).", "r²SCAN+rVV10 points that relax a cluster (first steps chosen on PET-OMat-S v1.0.0, corrected to them), in the DFT code, 2 runs (132 atoms): 156 to 616 s each on 8 vCPUs (AMD EPYC).", "r²SCAN+rVV10 points that relax a cluster, in the DFT code, 4 runs (132 atoms): 225 to 853 s each on 8 vCPUs (AMD EPYC, Intel Xeon).", "r²SCAN+rVV10 points that relax a cluster (first steps chosen on PET-MAD-S v1.6.0, corrected to them), in the DFT code, 2 runs (132 atoms): 167 to 949 s each on 8 vCPUs (AMD EPYC, Intel Xeon).", "r²SCAN+rVV10 points that relax a cluster, with the search for lower states (first steps chosen on PET-OMat-S v1.0.0, corrected to them), in the DFT code, 2 runs (132 atoms): 1,090 to 5,017 s each on 16 vCPUs (AMD EPYC).", "r²SCAN+rVV10 points that relax a cluster, with the search for lower states, in the DFT code (132 atoms): 3,196 s on 16 vCPUs (AMD EPYC).", "PBEsol points that relax a cluster, with the search for lower states (first steps chosen on PET-OMat-S v1.0.0, corrected to them), in the DFT code, 2 runs (132 atoms): 1,005 to 4,308 s each on 16 vCPUs (Intel Xeon).", "rev-vdW-DF2 points that relax a cluster, with the search for lower states (first steps chosen on PET-OMat-S v1.0.0, corrected to them), in the DFT code, 2 runs (132 atoms): 812 to 6,222 s each on 16 vCPUs (AMD EPYC, Intel Xeon).", "HSE06+D3(BJ) single point, with no result as it ran out of memory, 2 runs: 5,656 to 12,464 s each on 32 vCPUs (AMD EPYC).", "HSE06+D3(BJ) single point of a cluster on its slab, with the search for lower states, in the DFT code, 2 runs (132 atoms): 242 to 461 s each on one H100.", "r²SCAN+rVV10 single points of a cluster lifted off its slab, with the search for lower states, in the DFT code, 2 runs (4 atoms): 178 to 1,050 s each on 8 vCPUs (AMD EPYC, Intel Xeon)."]}